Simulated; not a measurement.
{"material": "Fm-3m HoS(100) on P6₃/mmc WSe₂(0001)", "family": "metals on semiconductors and insulators", "design": {"substrate": "WSe2", "film": "HoS", "fit": 1}, "method": "One abrupt interface between two stoichiometric slabs in vacuum, at 0 K, with the film strained to the substrate. Indices are on the axes of each space group's standard setting. Each crystal was relaxed beforehand in r²SCAN+rVV10 in VASP. The learned potential PET-MAD ranked its faces and endings, and with D3 chose the arrangement, and but for magnetic metals and some other magnets set the film's thinning and inner displacements and each slab's far face, which DFT holds as they are. r²SCAN+rVV10 in our DFT code (PAW, 480 eV, dipole correction) relaxed up to 6 Å on each side of the interface, and the same atoms of each slab alone, for up to three pairs of endings. The values are those of the pair with the highest work of separation less the cost of its two cuts, which is the potential's less what the bare slabs gain in DFT. Band edges are those of the unstrained bulk crystals in HSE06, plus any spin–orbit shift from r²SCAN in VASP, lined up by the atoms' potentials in each slab's middle, and followed to the interface along any field there.", "check_against_measurements": {"summary": "The barriers were compared with published measurements on 249 pairs, whatever face was measured and with a pair's two barriers related by its measured gap, and were 0.45 eV off for electrons and 0.53 for holes (root mean square), with the largest misses on wide gaps. Their differences between two substrates under one metal beat predicting none, though for electrons only narrowly without the gaps of over 5 eV, but those between two metals on one substrate didn't: they were 0.44 eV off against 0.38, though 70% of those measured at 0.2 eV or more had the right sign. The works were compared with those of 62 pairs, mostly from liquid drops on ceramics or glass and then raised by 28% (the median by which the solid metals' calculated surface energies exceed their liquids' measured surface tensions), and were 0.76 J/m² too high on average, most of all on nitrides, SiC and diamond, and their differences were worse than predicting none (1.04 against 0.54 J/m²). The dipole is unchecked. Where two metals' barriers were calculated to differ by 0.65 eV or more, the measured difference was typically a third of that, so a ranking of metals is the calculation's, and may not hold in real contacts. The 25 electron barriers that were calculated at 0.6 eV or less, with 1.5 eV or more for holes, were 0.5 eV too low on average. About a fifth of the library was added after this comparison: most of its magnets, ordered alloys and semimetals, every crystal of over 24 atoms, and those with Pr, Nd or a noble gas. Eleven electron barriers with those metals, seven of them Cr's, were then 0.77 eV off, or 0.43 without Cr on BN, which was 2.2 eV too low. Three more were stopped unfinished.", "properties": {"electron barrier": {"bar": "missed, with an error in a change of substrate of 0.63 eV, against a bar of 0.40 and 1.31 for predicting no change", "least_change_taken_as_resolved": "0.65 eV"}, "hole barrier": {"bar": "missed, with an error in a change of substrate of 0.80 eV, against a bar of 0.40 and 1.71 for predicting no change", "least_change_taken_as_resolved": "0.8 eV"}}, "failed": {"a barrier's change between two metals on one substrate": "an error of 0.44 eV, against a bar of 0.40 and 0.38 for predicting no change", "work of separation": "an error in a change of 1.04 J/m², against a bar of 0.45 and 0.54 for predicting no change"}}, "warnings": ["The 4f electrons of Ho are held in the core, as for a trivalent atom, by pslibrary's PAW files with an added f projector that was set by agreement with VASP.", "Nothing tests how far the two crystals would react in time, or whether this interface could be grown. Other faces, endings or oxygen contents can give very different values."], "caution": "Some of these results are doubtful; see the notes after them.", "substrate": {"formula": "WSe2", "space_group": "P6_3/mmc", "lattice_lengths_A": [3.299, 3.299, 13.083], "face": "(0001)", "cells_in_the_ending": 1, "outer_planes_before_relaxing": "Se, W at 1.7 Å", "on_the_relaxed_bare_face": "each element's outermost atom lies at a depth of 0.0 Å for Se and 1.7 Å for W", "hse06_gap_eV": 1.42, "r2scan_rvv10_gap_without_spin_orbit_coupling_eV": 1.12, "spin_orbit_coupling_included": true, "bare_ionisation_energy_eV": 5.12, "bare_electron_affinity_eV": 3.7}, "film": {"formula": "HoS", "space_group": "Fm-3m", "lattice_lengths_A": [5.457, 5.457, 5.457], "face": "(100)", "cells_in_the_ending": 1, "outer_planes_before_relaxing": "HoS, HoS at 2.7 Å", "on_the_relaxed_bare_face": "each element's outermost atom lies at a depth of 0.0 Å for S and 0.3 Å for Ho", "note": "The lattice lengths are the unstrained crystal's, and the bare levels the strained film's.", "bare_work_function_eV": 2.36}, "fit": "3 cells of HoS(100) on 5 of WSe₂(0001), with [001] along [1-100], in 47.1 Å² and 90 atoms; the film is strained by +4.7% and +0.8% in the plane and −0.5% along its normal", "values": {"electron_barrier_eV": 0.37, "hole_barrier_eV": 1.04, "work_of_separation_J_per_m2": 0.59, "shortest_distance_across_A": 3.25, "interface_dipole_eV": -1.71}, "standard_errors": {}, "definitions": {"electron_barrier_eV": "The substrate's conduction edge less the Fermi level.", "hole_barrier_eV": "The Fermi level less the substrate's valence edge.", "work_of_separation_J_per_m2": "The energy to part the interface into two relaxed slabs, with the film still strained.", "shortest_distance_across_A": "The shortest distance between an atom of the substrate and one of the film.", "interface_dipole_eV": "How far joining raises the film's levels against the substrate's, from where a common vacuum level puts them."}, "search": ["the learned potential PET-MAD, with D3's dispersion, relaxed 32 placings, and has a work of separation of 0.91 J/m² for this one", "WSe₂ ends, before relaxing and in one cell of its face, in Se, W at 1.7 Å", "HoS ends, before relaxing and in one cell of its face, in HoS, HoS at 2.7 Å", "the potential has no spin, and was given Y in place of Ho"], "other_endings": [], "bonding": "shortest distance across 3.25 Å (Ho–Se, the film's atom first); contacts within 1.17 times their covalent radii and 0.7 Å of both atoms' shortest: Ho–Se 10.6 per nm² at 3.25–3.50 Å", "structure": {"cell_A": [[0.0, 5.715, 0.0], [-8.248, -2.857, 0.0], [0.0, 0.0, 50.4]], "symbols": "Se W Se Se W Se Se W Se Se W Se Se W Se Se W Se Se W Se Se W Se Se W Se Se W Se Se W Se Se W Se Se W Se Se W Se Se W Se Se W Se Se W Se Se W Se Se W Se Se W Se Ho S Ho S Ho S Ho S Ho S Ho S Ho S Ho S Ho S Ho S Ho S Ho S Ho S Ho S Ho S", "substrate_atoms": 60, "positions_from_the_learned_potential_A": [[-4.94, 0.95, 6.63], [-6.59, 1.9, 8.29], [-4.95, 0.95, 9.95], [-6.6, 1.9, 13.27], [-4.95, 0.95, 14.94], [-6.6, 1.9, 16.6], [-4.95, 0.95, 19.81], [-6.6, 1.9, 21.48], [-4.95, 0.95, 23.14], [-6.64, 1.89, 26.45], [-4.98, 0.97, 28.11], [-6.63, 1.89, 29.8], [-1.64, 0.95, 6.63], [-3.3, 1.9, 8.29], [-1.65, 0.95, 9.95], [-3.3, 1.9, 13.27], [-1.65, 0.95, 14.94], [-3.3, 1.9, 16.6], [-1.65, 0.95, 19.81], [-3.3, 1.9, 21.48], [-1.65, 0.95, 23.14], [-3.32, 1.9, 26.44], [-1.69, 0.93, 28.14], [-3.33, 1.93, 29.79], [-3.29, 3.8, 6.63], [-4.95, -0.96, 8.29], [-3.3, 3.8, 9.95], [-4.95, -0.95, 13.27], [-3.3, 3.81, 14.94], [-4.95, -0.95, 16.6], [-3.3, 3.81, 19.81], [-4.95, -0.95, 21.48], [-3.3, 3.81, 23.14], [-4.98, -0.95, 26.45], [-3.33, 3.81, 28.11], [-4.98, -0.92, 29.77], [-6.59, -1.91, 6.63], [-8.24, -0.96, 8.29], [-6.59, -1.91, 9.95], [-0.0, 1.9, 13.27], [-6.6, -1.9, 14.94], [-0.0, 1.9, 16.6], [-6.6, -1.9, 19.81], [-0.0, 1.9, 21.48], [-6.6, -1.9, 23.14], [-0.03, 1.88, 26.47], [-6.62, -1.92, 28.13], [-0.03, 1.85, 29.78], [-8.24, 0.95, 6.63], [-1.65, 4.76, 8.29], [-8.24, 0.95, 9.95], [-1.65, 4.76, 13.27], [-0.0, 3.81, 14.94], [-1.65, 4.76, 16.6], [-0.0, 3.81, 19.81], [-1.65, 4.76, 21.48], [-0.0, 3.81, 23.14], [-1.67, 4.75, 26.46], [-0.03, 3.79, 28.14], [-1.68, 4.73, 29.8], [-2.62, 3.45, 43.48], [-2.62, 0.59, 43.77], [-2.62, 0.59, 40.92], [-2.62, 3.45, 40.87], [-2.62, 3.45, 38.16], [-2.62, 0.59, 38.16], [-2.62, 0.59, 35.45], [-2.63, 3.44, 35.33], [-2.62, 3.44, 32.56], [-2.62, 0.57, 32.74], [-8.12, -2.27, 43.48], [-8.12, 0.59, 43.77], [-8.12, 0.59, 40.92], [-8.12, -2.27, 40.87], [-8.12, -2.27, 38.16], [-8.12, 0.59, 38.16], [-8.13, 0.59, 35.45], [-8.12, -2.26, 35.36], [-8.12, -2.26, 32.62], [-8.12, 0.6, 32.74], [-5.37, 0.59, 43.48], [-5.37, 3.45, 43.77], [-5.37, 3.45, 40.92], [-5.37, 0.59, 40.87], [-5.37, 0.59, 38.16], [-5.37, 3.45, 38.16], [-5.37, 3.44, 35.45], [-5.37, 0.58, 35.31], [-5.37, 0.59, 32.5], [-5.38, 3.42, 32.74]], "relaxed_positions_A": [[-4.94, 0.95, 6.63], [-6.59, 1.9, 8.29], [-4.95, 0.95, 9.95], [-6.6, 1.9, 13.27], [-4.95, 0.95, 14.94], [-6.6, 1.9, 16.6], [-4.95, 0.95, 19.81], [-6.6, 1.9, 21.48], [-4.95, 0.95, 23.14], [-6.63, 1.89, 26.39], [-4.95, 0.96, 28.03], [-6.61, 1.89, 29.73], [-1.64, 0.95, 6.63], [-3.3, 1.9, 8.29], [-1.65, 0.95, 9.95], [-3.3, 1.9, 13.27], [-1.65, 0.95, 14.94], [-3.3, 1.9, 16.6], [-1.65, 0.95, 19.81], [-3.3, 1.9, 21.48], [-1.65, 0.95, 23.14], [-3.3, 1.91, 26.37], [-1.68, 0.93, 28.06], [-3.31, 1.94, 29.72], [-3.29, 3.8, 6.63], [-4.95, -0.96, 8.29], [-3.3, 3.8, 9.95], [-4.95, -0.95, 13.27], [-3.3, 3.81, 14.94], [-4.95, -0.95, 16.6], [-3.3, 3.81, 19.81], [-4.95, -0.95, 21.48], [-3.3, 3.81, 23.14], [-4.98, -0.94, 26.36], [-3.34, 3.82, 28.03], [-4.97, -0.91, 29.72], [-6.59, -1.91, 6.63], [-8.24, -0.96, 8.29], [-6.59, -1.91, 9.95], [0.0, 1.9, 13.27], [-6.6, -1.9, 14.94], [0.0, 1.9, 16.6], [-6.6, -1.9, 19.81], [0.0, 1.9, 21.48], [-6.6, -1.9, 23.14], [-0.02, 1.88, 26.4], [-6.6, -1.91, 28.05], [-0.02, 1.84, 29.74], [-8.24, 0.95, 6.63], [-1.65, 4.76, 8.29], [-8.24, 0.95, 9.95], [-1.65, 4.76, 13.27], [0.0, 3.81, 14.94], [-1.65, 4.76, 16.6], [0.0, 3.81, 19.81], [-1.65, 4.76, 21.48], [0.0, 3.81, 23.14], [-1.66, 4.74, 26.39], [-0.02, 3.78, 28.07], [-1.68, 4.72, 29.73], [-2.63, 3.45, 43.47], [-2.63, 0.59, 43.76], [-2.63, 0.59, 40.91], [-2.63, 3.45, 40.85], [-2.63, 3.44, 38.15], [-2.63, 0.59, 38.15], [-2.62, 0.59, 35.43], [-2.63, 3.44, 35.41], [-2.62, 3.44, 32.73], [-2.63, 0.57, 32.73], [-8.13, -2.27, 43.47], [-8.13, 0.59, 43.76], [-8.13, 0.59, 40.91], [-8.13, -2.27, 40.85], [-8.13, -2.27, 38.15], [-8.13, 0.59, 38.15], [-8.13, 0.59, 35.44], [-8.13, -2.26, 35.42], [-8.13, -2.2, 32.76], [-8.13, 0.63, 32.73], [-5.38, 0.59, 43.47], [-5.38, 3.45, 43.76], [-5.38, 3.45, 40.91], [-5.38, 0.59, 40.85], [-5.38, 0.59, 38.15], [-5.38, 3.44, 38.15], [-5.38, 3.44, 35.44], [-5.38, 0.58, 35.4], [-5.38, 0.54, 32.73], [-5.38, 3.4, 32.73]], "largest_force_eV_per_A": 0.016}, "notes_on_the_results": {"known_limit": "Against measurements of liquid metals on crystals with a gap, this method's works of separation did worse than predicting no change. They are those of ideal, clean faces, and can be many times the measured ones, above all on diamond, SiC and nitrides. Where our DFT code holds a lanthanide's 4f shell in the core, it uses pslibrary's PAW files with an added f projector. That projector was set by agreement with VASP, so a repeat in VASP isn't wholly independent. "}, "run_times": ["structure search with the learned potential PET-MAD and D3 (90 atoms): 75 s on 16 vCPUs (AMD EPYC).", "r²SCAN+rVV10 potentials and edges of a bulk crystal in our DFT code (6 atoms): 6 s on 16 vCPUs (AMD EPYC).", "HSE06 band edges of a bulk crystal in our DFT code (6 atoms): 15 s on 16 vCPUs (AMD EPYC).", "r²SCAN+rVV10 relaxation of a slab in our DFT code, 3 runs (30 to 90 atoms): 60 to 192 s each on 16 vCPUs (AMD EPYC, Intel Xeon).", "r²SCAN+rVV10 single point of a slab in our DFT code, 3 runs (30 to 90 atoms): 36 to 320 s each on 16 vCPUs (Intel Xeon)."]}